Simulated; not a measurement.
{"formula": "MnCuZn2", "space_group": "P4/mmm", "property": "plasma frequency and Fermi velocity", "method": {"name": "r²SCAN", "program": "The DFT code and BoltzTraP2 26.3.1", "known_error": "In our tests on 28 metals, its plasma frequencies missed the measured ones by 13% in the median and were mostly too high, most of all in the magnets Fe and FeSn, at 1.7 and 2.6 times the measured."}, "notes": ["BoltzTraP2 interpolated the bands from 200 irreducible k-points. The sums over the Fermi surface are at 300 K, without spin–orbit coupling. The plasma frequency is Drude's, unscreened. All electrons are taken to have one mean free path λ, which isn't calculated. Correlations that make electrons heavier are left out.", "These are the figures of the magnetic order that is given, and can change much with that order.", "The remaining notes are on the crystal's structure and ground state.", "r²SCAN can give a metal moments that are too large, or that the real one lacks, and can choose the wrong order."], "structure": {"cell": {"a": 2.826, "c": 6.722}, "sites": [["Mn", "1a", 0, 0, 0], ["Cu", "1b", 0, 0, 0.5], ["Zn", "2h", 0.5, 0.5, 0.2691]], "relaxed_in": "r²SCAN", "starting_structure": "a guess, made by putting other elements into a known structure and scaling its cell"}, "values": {"plasma_frequency_eV": 6.3, "rms_fermi_velocity_1e5_m_per_s": 8.01, "resistivity_times_mean_free_path_1e-16_ohm_m2": 10.3, "lowest_plasma_frequency_eV": 6.22, "highest_plasma_frequency_eV": 6.34, "resistivity_times_mean_free_path_along_best_axis_1e-16_ohm_m2": 9.69, "resistivity_times_mean_free_path_along_worst_axis_1e-16_ohm_m2": 11.6}, "ground_state": {"method": "r²SCAN", "program": "dft", "energy_above_hull_meV_per_atom": 24, "magnetic_order": "antiferromagnetic"}, "notes_on_the_results": {"notes": ["The plasma frequency is 6.34 eV in the ab plane and 6.22 along c, with a root mean square of 6.30. On their own k-mesh, these sums have 0.32 states per eV and atom at the Fermi level.", "The resistivity times λ is 9.69 × 10⁻¹⁶ Ω m² in the ab plane and 11.6 along c, with a harmonic mean of 10.3."]}, "run_times": {"this_property": ["r²SCAN single point with band energies, 3 runs (8 atoms, 1,944 k-points, spin-polarised): from 16 s (bands at 84 k-points) to 24 s (bands at 320 k-points) on 16 vCPUs (AMD EPYC), summing to 59 s.", "BoltzTraP2, band interpolation and Boltzmann transport, 2 runs (8 atoms, 12 bands): 21 s (84 irreducible k-points) and 23 s (200 irreducible k-points) on 4 vCPUs (AMD EPYC).", "Together these used 19 vCPU-minutes."]}}